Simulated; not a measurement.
{"material": "F-43m BP(110) on P4/nmm SnO(001)", "family": "junctions of semiconductors and insulators", "design": {"substrate": "SnO", "film": "BP", "fit": 1}, "method": "One abrupt interface between two stoichiometric slabs in vacuum, at 0 K, with the film strained to the substrate. Indices are on the axes of each space group's standard setting. Each crystal was relaxed beforehand in r²SCAN+rVV10 in VASP. The learned potential PET-MAD ranked its faces and endings, and with D3 chose the arrangement, and but for magnetic metals and some other magnets set the film's thinning and inner displacements and each slab's far face, which DFT holds as they are. r²SCAN+rVV10 in our DFT code (PAW, 480 eV, dipole correction) relaxed up to 6 Å on each side of the interface, and the same atoms of each slab alone, for up to three pairs of endings. The values are those of the pair with the highest work of separation less the cost of its two cuts, which is the potential's less what the bare slabs gain in DFT. Band edges are those of the unstrained bulk crystals in HSE06, plus any spin–orbit shift from r²SCAN in VASP, lined up by the atoms' potentials in each slab's middle, and followed to the interface along any field there.", "check_against_measurements": {"summary": "The valence offsets were compared with published measurements on 103 pairs, whatever face was measured, and the conduction offsets on 40, many of them derived from measured gaps. They were 0.91 and 0.93 eV off (root mean square). Half of the valence offsets were within 0.38 eV, but 19 missed by over 1 eV, and the worst by 3.9 eV. Sorted afterwards, those with a face that is said to be made neutral by a partly filled plane, or with a warning of a field, did no better than predicting no change, and those with a gap of over 6 eV were about 1.2 eV off. The work and the dipole are unchecked. About a fifth of the library was added after this comparison: most of its magnets, ordered alloys and semimetals, every crystal of over 24 atoms, and those with Pr, Nd or a noble gas.", "properties": {"valence offset": {"bar": "missed, with a mean error in a change of 0.92 eV, against a bar of 0.35 and 1.76 for predicting no change", "least_change_taken_as_resolved": "0.95 eV"}, "conduction offset": {"bar": "missed, with a mean error in a change of 0.70 eV, against a bar of 0.35 and 1.42 for predicting no change", "least_change_taken_as_resolved": "0.95 eV"}}}, "known_limit": "Our DFT code often warns that a k-mesh, which is shifted off Γ, lacks the crystal's symmetry. For 107 bulk crystals with that warning, the HSE06 gaps were within 0.1 eV of VASP's. Its effect on the slabs is untested.", "warnings": ["Nothing tests how far the two crystals would react in time, or whether this interface could be grown. Other faces, endings or oxygen contents can give very different values."], "caution": "Some of these results are doubtful; see the notes after them.", "substrate": {"formula": "SnO", "space_group": "P4/nmm", "lattice_lengths_A": [3.797, 3.797, 4.771], "face": "(001)", "cells_in_the_ending": 1, "outer_planes_before_relaxing": "Sn, O₂ at 1.2 Å, Sn at 2.3 Å", "on_the_relaxed_bare_face": "each element's outermost atom lies at a depth of 0.0 Å for Sn and 1.2 Å for O", "hse06_gap_eV": 0.24, "r2scan_rvv10_gap_without_spin_orbit_coupling_eV": -0.01, "spin_orbit_coupling_included": true, "bare_ionisation_energy_eV": 4.37, "bare_electron_affinity_eV": 4.13}, "film": {"formula": "BP", "space_group": "F-43m", "lattice_lengths_A": [4.527, 4.527, 4.527], "face": "(110)", "cells_in_the_ending": 1, "outer_planes_before_relaxing": "BP, BP at 1.6 Å", "on_the_relaxed_bare_face": "each element's outermost atom lies at a depth of 0.0 Å for P and 0.5 Å for B", "note": "The lattice lengths are the unstrained crystal's, and the bare levels the strained film's.", "hse06_gap_eV": 1.95, "r2scan_rvv10_gap_without_spin_orbit_coupling_eV": 1.38, "spin_orbit_coupling_included": false, "bare_ionisation_energy_eV": 6.06, "bare_electron_affinity_eV": 4.11}, "fit": "5 cells of BP(110) on 5 of SnO(001), with [1-12] along [110], in 72.1 Å² and 240 atoms; the film is strained by +4.4% and −4.7% in the plane and −0.1% along its normal", "values": {"valence_offset_eV": -0.07, "conduction_offset_eV": 1.64, "work_of_separation_J_per_m2": 0.76, "shortest_distance_across_A": 2.3, "interface_dipole_eV": 1.62, "alignment": "between types I and II, as the two valence edges are nearly level"}, "standard_errors": {"valence_offset_eV": 0.2, "conduction_offset_eV": 0.2, "interface_dipole_eV": 0.2}, "definitions": {"valence_offset_eV": "The film's valence edge less the substrate's.", "conduction_offset_eV": "The film's conduction edge less the substrate's.", "work_of_separation_J_per_m2": "The energy to part the interface into two relaxed slabs, with the film still strained.", "shortest_distance_across_A": "The shortest distance between an atom of the substrate and one of the film.", "interface_dipole_eV": "How far joining raises the film's levels against the substrate's, from where a common vacuum level puts them.", "standard_errors": "Rough allowances for tied endings, a field in a slab, charge in r²SCAN's bands or a semimetal's gap on the k-mesh. They aren't statistical, and leave out the method's own error."}, "search": ["the learned potential PET-MAD, with D3's dispersion, relaxed 32 placings, and has a work of separation of 0.75 J/m² for this one", "SnO ends, before relaxing and in one cell of its face, in Sn, O₂ at 1.2 Å, Sn at 2.3 Å", "BP ends, before relaxing and in one cell of its face, in BP, BP at 1.6 Å"], "other_endings": [], "bonding": "shortest distance across 2.30 Å (B–Sn, the film's atom first); contacts within 1.17 times their covalent radii and 0.7 Å of both atoms' shortest: B–Sn 6.9 per nm² at 2.30–2.41 Å, P–Sn 5.5 per nm² at 2.47–2.83 Å", "structure": {"cell_A": [[3.797, 3.797, 0.0], [-11.392, 7.594, 0.0], [0.0, 0.0, 57.6]], "symbols": "Sn O O Sn Sn O O Sn Sn O O Sn Sn O O Sn Sn O O Sn Sn O O Sn Sn O O Sn Sn O O Sn Sn O O Sn Sn O O Sn Sn O O Sn Sn O O Sn Sn O O Sn Sn O O Sn Sn O O Sn Sn O O Sn Sn O O Sn Sn O O Sn Sn O O Sn Sn O O Sn Sn O O Sn Sn O O Sn Sn O O Sn Sn O O Sn Sn O O Sn B P B P B P B P B P B P B P B P B P B P B P B P B P B P B P B P B P B P B P B P B P B P B P B P B P B P B P B P B P B P B P B P B P B P B P B P B P B P B P B P B P B P B P B P B P B P B P B P B P B P B P B P B P B P B P B P B P B P B P B P B P B P B P B P B P B P B P B P B P B P", "substrate_atoms": 100, "positions_from_the_learned_potential_A": [[-7.6, 9.5, 6.53], [-7.6, 7.6, 7.69], [-5.7, 9.5, 7.69], [-5.7, 7.6, 8.85], [-7.59, 9.49, 11.44], [-7.59, 7.59, 12.59], [-5.7, 9.49, 12.59], [-5.7, 7.59, 13.74], [-7.59, 9.49, 16.21], [-7.59, 7.59, 17.36], [-5.7, 9.49, 17.36], [-5.7, 7.59, 18.51], [-7.59, 9.49, 20.98], [-7.59, 7.59, 22.13], [-5.7, 9.49, 22.13], [-5.7, 7.59, 23.28], [-7.38, 9.48, 25.84], [-7.57, 7.54, 27.02], [-5.75, 9.51, 27.28], [-5.97, 7.8, 28.54], [-3.8, 5.7, 6.53], [-3.8, 3.8, 7.69], [-1.9, 5.7, 7.69], [-1.9, 3.8, 8.85], [-3.8, 5.7, 11.44], [-3.8, 3.8, 12.59], [-1.9, 5.7, 12.59], [-1.9, 3.8, 13.74], [-3.8, 5.7, 16.21], [-3.8, 3.8, 17.36], [-1.9, 5.7, 17.36], [-1.9, 3.8, 18.51], [-3.8, 5.7, 20.98], [-3.8, 3.8, 22.13], [-1.9, 5.7, 22.13], [-1.9, 3.8, 23.28], [-4.37, 5.49, 25.93], [-3.59, 3.77, 26.86], [-1.76, 5.74, 27.1], [-1.76, 3.77, 27.75], [-7.6, 5.7, 6.53], [-3.8, 7.6, 7.69], [-5.7, 5.7, 7.69], [-5.7, 3.8, 8.85], [-7.59, 5.7, 11.44], [-3.8, 7.59, 12.59], [-5.7, 5.7, 12.59], [-1.9, 7.59, 13.74], [-7.59, 5.7, 16.21], [-3.8, 7.59, 17.36], [-5.7, 5.7, 17.36], [-1.9, 7.59, 18.51], [-7.59, 5.7, 20.98], [-3.8, 7.59, 22.13], [-5.7, 5.7, 22.13], [-1.9, 7.59, 23.28], [-7.77, 5.49, 26.0], [-4.38, 7.19, 27.27], [-6.08, 4.92, 27.07], [-2.57, 7.1, 28.43], [-0.0, 1.9, 6.53], [3.79, 3.8, 7.69], [1.89, 1.9, 7.69], [-9.5, 7.6, 8.85], [-0.0, 1.9, 11.44], [0.0, 0.0, 12.59], [1.9, 1.9, 12.59], [-9.49, 7.59, 13.74], [-0.0, 1.9, 16.21], [0.0, 0.0, 17.36], [1.9, 1.9, 17.36], [-9.49, 7.59, 18.51], [-0.0, 1.9, 20.98], [0.0, 0.0, 22.13], [1.9, 1.9, 22.13], [-9.49, 7.59, 23.28], [0.32, 2.03, 25.68], [-11.06, 7.82, 26.89], [-9.2, 9.73, 27.04], [-9.36, 7.82, 28.14], [-0.0, 5.7, 6.53], [-0.01, 3.8, 7.69], [-1.9, 1.9, 7.69], [1.89, 3.8, 8.85], [-0.0, 5.7, 11.44], [-0.0, 3.8, 12.59], [-1.9, 1.9, 12.59], [1.9, 3.8, 13.74], [-0.0, 5.7, 16.21], [-0.0, 3.8, 17.36], [-1.9, 1.9, 17.36], [1.9, 3.8, 18.51], [-0.0, 5.7, 20.98], [-0.0, 3.8, 22.13], [-1.9, 1.9, 22.13], [1.9, 3.8, 23.28], [-0.05, 5.81, 25.73], [0.21, 3.9, 26.98], [-1.68, 1.97, 26.7], [2.21, 4.05, 27.94], [-2.37, 2.55, 50.58], [-1.05, 1.23, 51.07], [2.68, 3.92, 49.35], [-2.12, 3.95, 49.33], [-2.26, 2.78, 47.72], [-0.97, 1.25, 47.74], [2.67, 3.92, 46.13], [-2.11, 3.91, 46.13], [-2.27, 2.78, 44.54], [-0.97, 1.25, 44.54], [2.67, 3.92, 42.94], [-2.11, 3.91, 42.94], [-2.27, 2.78, 41.34], [-0.97, 1.25, 41.34], [2.67, 3.92, 39.74], [-2.11, 3.91, 39.74], [-2.27, 2.78, 38.14], [-0.97, 1.25, 38.14], [2.67, 3.92, 36.54], [-2.11, 3.91, 36.54], [-2.26, 2.78, 34.93], [-0.98, 1.25, 34.92], [2.64, 3.89, 33.32], [-2.1, 3.93, 33.33], [-2.24, 2.76, 31.73], [-1.0, 1.2, 31.68], [2.58, 3.74, 30.18], [-2.12, 4.06, 30.19], [-1.61, 7.1, 50.58], [-0.29, 5.79, 51.07], [-0.36, 4.68, 49.35], [-5.15, 4.71, 49.33], [-5.3, 3.54, 47.72], [-0.21, 5.81, 47.74], [-0.37, 4.68, 46.13], [-5.15, 4.67, 46.13], [-5.3, 3.54, 44.54], [-0.21, 5.81, 44.54], [-0.37, 4.68, 42.94], [-5.15, 4.67, 42.94], [-5.3, 3.54, 41.34], [-0.21, 5.81, 41.34], [-0.37, 4.68, 39.74], [-5.15, 4.67, 39.74], [-5.3, 3.54, 38.14], [-0.21, 5.81, 38.14], [-0.37, 4.68, 36.54], [-5.15, 4.67, 36.54], [-5.29, 3.55, 34.94], [-0.21, 5.82, 34.95], [-0.35, 4.68, 33.37], [-5.13, 4.7, 33.35], [-5.28, 3.61, 31.73], [-0.19, 5.88, 31.76], [-0.35, 4.49, 30.53], [-5.11, 4.79, 30.12], [-4.65, 7.86, 50.58], [-3.33, 6.55, 51.07], [-3.4, 5.44, 49.35], [-8.19, 5.47, 49.33], [-4.54, 8.09, 47.72], [-3.25, 6.57, 47.74], [-3.4, 5.44, 46.13], [-4.39, 9.23, 46.13], [-4.54, 8.09, 44.54], [-3.25, 6.57, 44.54], [-3.4, 5.44, 42.94], [-4.39, 9.23, 42.94], [-4.54, 8.09, 41.34], [-3.25, 6.57, 41.34], [-3.4, 5.44, 39.74], [-4.39, 9.23, 39.74], [-4.54, 8.09, 38.14], [-3.25, 6.57, 38.14], [-3.4, 5.44, 36.54], [-4.39, 9.23, 36.54], [-4.54, 8.1, 34.95], [-3.24, 6.58, 34.94], [-3.39, 5.47, 33.34], [-4.39, 9.24, 33.37], [-4.54, 8.13, 31.77], [-3.23, 6.64, 31.75], [-3.35, 5.58, 30.12], [-8.2, 5.47, 30.16], [-7.68, 8.62, 50.58], [-6.37, 7.31, 51.07], [-6.44, 6.2, 49.35], [-7.43, 10.02, 49.33], [-7.58, 8.85, 47.72], [-6.29, 7.33, 47.74], [-6.44, 6.2, 46.13], [-7.43, 9.99, 46.13], [-7.58, 8.85, 44.54], [-6.29, 7.33, 44.54], [-6.44, 6.2, 42.94], [-7.43, 9.99, 42.94], [-7.58, 8.85, 41.34], [-6.29, 7.33, 41.34], [-6.44, 6.2, 39.74], [-7.43, 9.99, 39.74], [-7.58, 8.85, 38.14], [-6.29, 7.33, 38.14], [-6.44, 6.2, 36.54], [-7.43, 9.99, 36.54], [-7.59, 8.85, 34.95], [-6.29, 7.34, 34.95], [-6.44, 6.21, 33.36], [-7.44, 9.98, 33.35], [-7.6, 8.83, 31.77], [-6.29, 7.35, 31.78], [-6.43, 6.24, 30.19], [-7.47, 9.87, 30.11], [0.67, 1.79, 50.58], [-9.41, 8.07, 51.07], [-9.47, 6.96, 49.35], [0.92, 3.19, 49.33], [0.77, 2.02, 47.72], [-9.33, 8.09, 47.74], [-9.48, 6.95, 46.13], [0.93, 3.15, 46.13], [0.77, 2.02, 44.54], [-9.33, 8.09, 44.54], [-9.48, 6.95, 42.94], [0.93, 3.15, 42.94], [0.77, 2.02, 41.34], [-9.33, 8.09, 41.34], [-9.48, 6.95, 39.74], [0.93, 3.15, 39.74], [0.77, 2.02, 38.14], [-9.33, 8.09, 38.14], [-9.48, 6.95, 36.54], [0.93, 3.15, 36.54], [0.76, 2.01, 34.95], [-9.33, 8.09, 34.94], [-9.49, 6.94, 33.35], [0.9, 3.12, 33.36], [0.74, 1.94, 31.8], [-9.34, 8.08, 31.76], [-9.54, 6.9, 30.25], [0.79, 3.02, 30.18]], "relaxed_positions_A": [[-7.6, 9.5, 6.53], [-7.6, 7.6, 7.69], [-5.7, 9.5, 7.69], [-5.7, 7.6, 8.85], [-7.59, 9.49, 11.44], [-7.59, 7.59, 12.59], [-5.7, 9.49, 12.59], [-5.7, 7.59, 13.74], [-7.59, 9.49, 16.21], [-7.59, 7.59, 17.36], [-5.7, 9.49, 17.36], [-5.7, 7.59, 18.51], [-7.59, 9.49, 20.98], [-7.59, 7.59, 22.13], [-5.7, 9.49, 22.13], [-5.7, 7.59, 23.28], [-7.5, 9.43, 25.95], [-7.93, 7.47, 27.12], [-5.87, 9.07, 27.16], [-5.99, 7.32, 28.29], [-3.8, 5.7, 6.53], [-3.8, 3.8, 7.69], [-1.9, 5.7, 7.69], [-1.9, 3.8, 8.85], [-3.8, 5.7, 11.44], [-3.8, 3.8, 12.59], [-1.9, 5.7, 12.59], [-1.9, 3.8, 13.74], [-3.8, 5.7, 16.21], [-3.8, 3.8, 17.36], [-1.9, 5.7, 17.36], [-1.9, 3.8, 18.51], [-3.8, 5.7, 20.98], [-3.8, 3.8, 22.13], [-1.9, 5.7, 22.13], [-1.9, 3.8, 23.28], [-4.12, 5.7, 25.84], [-3.25, 4.11, 26.91], [-1.5, 6.03, 27.07], [-1.38, 4.08, 27.92], [-7.6, 5.7, 6.53], [-3.8, 7.6, 7.69], [-5.7, 5.7, 7.69], [-5.7, 3.8, 8.85], [-7.59, 5.7, 11.44], [-3.8, 7.59, 12.59], [-5.7, 5.7, 12.59], [-1.9, 7.59, 13.74], [-7.59, 5.7, 16.21], [-3.8, 7.59, 17.36], [-5.7, 5.7, 17.36], [-1.9, 7.59, 18.51], [-7.59, 5.7, 20.98], [-3.8, 7.59, 22.13], [-5.7, 5.7, 22.13], [-1.9, 7.59, 23.28], [-7.81, 5.53, 26.05], [-3.97, 7.32, 27.27], [-5.91, 5.68, 26.94], [-2.61, 6.71, 28.66], [-0.0, 1.9, 6.53], [3.79, 3.8, 7.69], [1.89, 1.9, 7.69], [-9.5, 7.6, 8.85], [0.0, 1.9, 11.44], [0.0, 0.0, 12.59], [1.9, 1.9, 12.59], [-9.49, 7.59, 13.74], [0.0, 1.9, 16.21], [0.0, 0.0, 17.36], [1.9, 1.9, 17.36], [-9.49, 7.59, 18.51], [0.0, 1.9, 20.98], [0.0, 0.0, 22.13], [1.9, 1.9, 22.13], [-9.49, 7.59, 23.28], [0.37, 2.05, 25.78], [-11.11, 7.76, 27.0], [-9.31, 9.74, 27.14], [-9.45, 8.05, 28.44], [-0.0, 5.7, 6.53], [-0.01, 3.8, 7.69], [-1.9, 1.9, 7.69], [1.89, 3.8, 8.85], [0.0, 5.7, 11.44], [0.0, 3.8, 12.59], [-1.9, 1.9, 12.59], [1.9, 3.8, 13.74], [0.0, 5.7, 16.21], [0.0, 3.8, 17.36], [-1.9, 1.9, 17.36], [1.9, 3.8, 18.51], [0.0, 5.7, 20.98], [0.0, 3.8, 22.13], [-1.9, 1.9, 22.13], [1.9, 3.8, 23.28], [0.22, 6.13, 25.83], [0.46, 4.13, 26.82], [-1.44, 2.21, 26.96], [2.23, 4.17, 28.02], [-2.73, 2.27, 50.6], [-1.42, 0.96, 51.09], [2.31, 3.65, 49.38], [-2.48, 3.67, 49.36], [-2.63, 2.5, 47.75], [-1.34, 0.98, 47.76], [2.31, 3.64, 46.16], [-2.48, 3.64, 46.16], [-2.63, 2.5, 44.56], [-1.34, 0.98, 44.56], [2.31, 3.64, 42.96], [-2.48, 3.64, 42.96], [-2.63, 2.5, 41.36], [-1.34, 0.98, 41.36], [2.31, 3.64, 39.76], [-2.48, 3.64, 39.76], [-2.63, 2.5, 38.16], [-1.34, 0.98, 38.16], [2.31, 3.64, 36.56], [-2.48, 3.64, 36.56], [-2.64, 2.5, 34.97], [-1.35, 0.97, 34.96], [2.28, 3.62, 33.36], [-2.5, 3.61, 33.37], [-2.67, 2.44, 31.81], [-1.37, 0.95, 31.75], [2.23, 3.53, 30.23], [-2.57, 3.51, 30.21], [-1.97, 6.83, 50.6], [-0.66, 5.51, 51.09], [-0.73, 4.4, 49.38], [-5.52, 4.43, 49.36], [-5.67, 3.26, 47.75], [-0.58, 5.53, 47.76], [-0.73, 4.4, 46.16], [-5.52, 4.39, 46.16], [-5.67, 3.26, 44.56], [-0.58, 5.53, 44.56], [-0.73, 4.4, 42.96], [-5.52, 4.39, 42.96], [-5.67, 3.26, 41.36], [-0.58, 5.53, 41.36], [-0.73, 4.4, 39.76], [-5.52, 4.39, 39.76], [-5.67, 3.26, 38.16], [-0.58, 5.53, 38.16], [-0.73, 4.4, 36.56], [-5.52, 4.39, 36.56], [-5.66, 3.27, 34.96], [-0.58, 5.53, 34.95], [-0.76, 4.38, 33.33], [-5.49, 4.42, 33.36], [-5.63, 3.31, 31.75], [-0.6, 5.5, 31.7], [-0.79, 4.21, 30.19], [-5.46, 4.59, 30.21], [-5.01, 7.59, 50.6], [-3.7, 6.27, 51.09], [-3.76, 5.16, 49.38], [-8.56, 5.19, 49.36], [-4.91, 7.82, 47.75], [-3.62, 6.29, 47.76], [-3.77, 5.16, 46.16], [-4.76, 8.95, 46.16], [-4.91, 7.82, 44.56], [-3.62, 6.29, 44.56], [-3.77, 5.16, 42.96], [-4.76, 8.95, 42.96], [-4.91, 7.82, 41.36], [-3.62, 6.29, 41.36], [-3.77, 5.16, 39.76], [-4.76, 8.95, 39.76], [-4.91, 7.82, 38.16], [-3.62, 6.29, 38.16], [-3.77, 5.16, 36.56], [-4.76, 8.95, 36.56], [-4.9, 7.83, 34.96], [-3.61, 6.3, 34.97], [-3.75, 5.17, 33.37], [-4.74, 8.97, 33.36], [-4.88, 7.87, 31.75], [-3.59, 6.33, 31.77], [-3.64, 5.16, 30.18], [-8.53, 5.2, 30.11], [-8.05, 8.35, 50.6], [-6.73, 7.03, 51.09], [-6.8, 5.92, 49.38], [-7.8, 9.75, 49.36], [-7.94, 8.58, 47.75], [-6.65, 7.05, 47.76], [-6.81, 5.92, 46.16], [-7.79, 9.71, 46.16], [-7.95, 8.58, 44.56], [-6.65, 7.05, 44.56], [-6.81, 5.92, 42.96], [-7.79, 9.71, 42.96], [-7.95, 8.58, 41.36], [-6.65, 7.05, 41.36], [-6.81, 5.92, 39.76], [-7.79, 9.71, 39.76], [-7.95, 8.58, 38.16], [-6.65, 7.05, 38.16], [-6.81, 5.92, 36.56], [-7.79, 9.71, 36.56], [-7.95, 8.58, 34.96], [-6.65, 7.06, 34.96], [-6.79, 5.94, 33.35], [-7.8, 9.71, 33.36], [-7.97, 8.58, 31.77], [-6.64, 7.11, 31.76], [-6.77, 6.02, 30.16], [-7.86, 9.67, 30.12], [0.3, 1.51, 50.6], [-9.77, 7.79, 51.09], [-9.84, 6.68, 49.38], [0.56, 2.91, 49.36], [0.41, 1.74, 47.75], [-9.69, 7.81, 47.76], [-9.85, 6.68, 46.16], [0.56, 2.88, 46.16], [0.41, 1.74, 44.56], [-9.69, 7.81, 44.56], [-9.85, 6.68, 42.96], [0.56, 2.88, 42.96], [0.41, 1.74, 41.36], [-9.69, 7.81, 41.36], [-9.85, 6.68, 39.76], [0.56, 2.88, 39.76], [0.41, 1.74, 38.16], [-9.69, 7.81, 38.16], [-9.85, 6.68, 36.56], [0.56, 2.88, 36.56], [0.4, 1.74, 34.96], [-9.69, 7.81, 34.96], [-9.85, 6.67, 33.37], [0.54, 2.85, 33.35], [0.38, 1.69, 31.78], [-9.71, 7.79, 31.78], [-9.87, 6.62, 30.2], [0.49, 2.72, 30.13]], "largest_force_eV_per_A": 0.033}, "notes_on_the_results": {"warnings": ["r²SCAN all but closes SnO's gap, so its edges are less sure.", "In r²SCAN's narrower gaps the two crystals' bands overlap, so charge that passes between them may make the offsets too small.", "The joined cell has rearranged, moving an atom of Sn in SnO by 1.3 Å, and another search could end elsewhere.", "The crystals have begun to react or mix, and the values include that. These atoms have lost at least half of their shortest bonds to their own crystal, and are bonded to the other: 1 Sn of SnO (from O to B)."]}, "run_times": ["structure search with the learned potential PET-MAD and D3 (240 atoms): 658 s on 16 vCPUs (AMD EPYC).", "r²SCAN+rVV10 potentials and edges of a bulk crystal in our DFT code, 2 runs (2 to 4 atoms): 6 to 7 s each on 16 vCPUs (Intel Xeon).", "HSE06 band edges of a bulk crystal in our DFT code, 2 runs (2 to 4 atoms): 7 to 8 s each on 16 vCPUs (AMD EPYC, Intel Xeon).", "r²SCAN+rVV10 relaxation of a slab in our DFT code, 4 runs (100 to 240 atoms): 123 to 3,094 s each on 16 vCPUs (AMD EPYC, Intel Xeon).", "r²SCAN+rVV10 single point of a slab in our DFT code, 3 runs (100 to 240 atoms): 56 to 254 s each on 16 vCPUs (AMD EPYC)."]}